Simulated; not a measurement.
{"series": "The slip by 1/3[-1 2 -1 0] on (1 0 -1 0) in hcp Zr, by normal strain", "what_changes": "the normal strain", "about": "These values are gathered from the members' own records, and the series may have further members that aren't given here. A pair of members is compared in the methods that have both. The methods disagree on it if two put it in opposite orders, each by more than any stated margin, and it's otherwise too close to tell if one is within that margin. Signs are counted likewise. A percentage is null where the mean size is within the margin. Agreement between methods doesn't show that they're right.", "quantities": [{"quantity": "the highest energy on the straight path, in mJ/m²", "methods_and_checks": [{"for": ["−3% of normal strain", "+3% of normal strain"], "about": "r²SCAN relaxed a member in the DFT code, with plane waves and PAW, and any other functional is a single point on that structure, scaled to its own volume but for HSE06 and TASK. The strain lies along the normal, with the plane's lattice held. Every functional's energy is at r²SCAN's constant normal stress, and counts the work done against that, which is most of the strain's effect, so their agreement on it says little. The energy of slip hasn't been checked against measurements. The effect of strain or of carriers hasn't been checked against measurements."}, {"for": ["none"], "about": "r²SCAN relaxed a member in the DFT code, with plane waves and PAW, and any other functional is a single point on that structure, scaled to its own volume but for HSE06 and TASK. The energy of slip hasn't been checked against measurements."}], "members": [{"member": "−3% of normal strain", "r2SCAN": 295.0, "PBEsol": 267.0, "RPBE": 304.0, "LDA": 241.0}, {"member": "none", "r2SCAN": 239.0, "PBEsol": 191.0, "RPBE": 225.0, "LDA": 163.0}, {"member": "+3% of normal strain", "r2SCAN": 181.0, "PBEsol": 135.0, "RPBE": 160.0, "LDA": 111.0}], "agreement": {"margin": 5.0, "all methods": {"on_each_member's_sign": {"agree": 3, "disagree": 0}, "on_each_pair's_order": {"agree": 3, "disagree": 0}}, "PBEsol against r2SCAN": {"on_each_member's_sign": {"agree": 3, "disagree": 0}, "on_each_pair's_order": {"agree": 3, "disagree": 0}, "mean_difference": -40.7, "mean_absolute_difference_as_percent_of_the_mean_size": 17.1, "mean_absolute_difference_in_changes_between_members_as_percent_of_their_mean_size": 17.5}, "RPBE against r2SCAN": {"on_each_member's_sign": {"agree": 3, "disagree": 0}, "on_each_pair's_order": {"agree": 3, "disagree": 0}, "mean_difference": -8.67, "mean_absolute_difference_as_percent_of_the_mean_size": 6.2, "mean_absolute_difference_in_changes_between_members_as_percent_of_their_mean_size": 26.3}, "LDA against r2SCAN": {"on_each_member's_sign": {"agree": 3, "disagree": 0}, "on_each_pair's_order": {"agree": 3, "disagree": 0}, "mean_difference": -66.7, "mean_absolute_difference_as_percent_of_the_mean_size": 28.0, "mean_absolute_difference_in_changes_between_members_as_percent_of_their_mean_size": 19.3}}}]}